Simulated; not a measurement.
{"property": "the segregation of a surface solute to a step, and its effect on the step's energy", "crystal": "fcc Ir", "terrace": "(111)", "step": "the B step (close-packed, with a triangular microfacet)", "guest": "Cu", "series": ["Solutes at the B step (close-packed, with a triangular microfacet) on Ir(111), by the guest", "Cu as a solute at steps, by the surface and its step"], "method": "Plane-wave PAW DFT in VASP 6.6.1, in r²SCAN+rVV10, PBEsol and RPBE, with the datasets Cu and Ir (made for PBE), a cutoff of 400 eV and 0.3 eV of first-order Methfessel–Paxton smearing, from which the energies are extrapolated to none. In rVV10, b is 11.95. PBEsol relaxed the atoms, keeping their symmetry, until no force passed 0.018 eV/Å, with rough real-space projectors and 8 k-points in the whole zone. Each method's energy is a single point on that structure, stretched to the method's own bulk lattice, on 18 k-points in PBEsol and as dense a mesh in the others. The runs have no spin. There is no spin–orbit, zero-point or thermal term. No reconstruction was tried, though some real faces and edges have one. The slab is a (332) vicinal face of 81 atoms, about 5 layers thick with its lowest 39 atoms held, whose terraces are 12.5 Å wide. It has one guest in each 8.1 Å along the steps. All sites share that cell and k-mesh, and the single points have a dipole correction.", "definitions": "The guest took the place of one Ir atom in the top layer: in the terrace's middle, in the step's edge, or in its foot, which is the lower terrace's first bare row. It was also added against the step, where the next row would begin, and in each sort of hollow in the terrace's middle. Those slabs have one more Ir atom, which is counted at the bulk metal's energy, as if it came from a kink. Deeper sites, kinks and pairs of guests weren't tried, and any of them may lie lower. The binding is the lowest energy in the terrace's middle less the lowest at the step, so a positive one means that the guest gathers at steps. The ratio of occupancies is the Boltzmann factor of that alone, for dilute guests in equilibrium. The change in the step's energy is for moving one guest from the terraces to each 8.1 Å of step. Distances are PBEsol's, with the edge and the terrace's plane taken at the unrelaxed sites, and neighbours' coordinates are along the step, across it towards the lower terrace, and up from the terrace. A change in the work function is from the clean slab's, is converged only to about 0.04 eV, and is left out where a run's density hadn't settled enough for that.", "known_errors": "This method missed our check against 30 observations of whether a guest gathers at steps, which asked it to beat always guessing steps. The sign of r²SCAN+rVV10's binding was right in 27 of the 29 that it was run on, and PBEsol's and RPBE's in 28 of 30, exactly as many as by that guess. Every wrong sign was that of a binding within about 0.06 eV of zero, and r²SCAN+rVV10's for Fe in Pt compared unlike magnetic states. The test is weak: only two of the observed guests stay on terraces, several were seen as rows and not as single atoms, and it doesn't test the binding's size. Those counts are for our usual k-mesh. On a denser one, r²SCAN+rVV10's binding of S on Cu(100) goes from just under zero to 0.02 eV, which makes that sign wrong too. The cell's size is the largest numerical error that we found. In PBEsol tests of guests on Cu, Mo and Ru, terraces about 1.5 times as wide moved the binding by 0.01 to 0.12 eV, which is 5 to 40% of those over 0.1 eV. From five to seven layers, that of Cu in Mo ranged from 0.30 to 0.35 eV. From five to eight, that of In in Cu fell from 0.13 to 0.09 eV, though on a denser k-mesh only from 0.11 to 0.10. Denser meshes moved four guests' bindings by at most 0.02 eV (17%), but that of S on a thinner slab of Cu(100) from 0.03 to 0.06 eV. For 40 guests on Cu and Ag that we chose for their sensitivity to the mesh, one 1.4 times as dense each way as our usual one moved the bindings by a median of 0.03 eV and by at most 0.05 eV, and those over 0.1 eV by 4 to 30%. On Al, a mesh 1.7 times as dense each way as our usual one moved them by up to 0.05 eV, which took that of Ag from 0.25 to 0.20 eV (20%). Relaxing in each method moved those of In and O on Cu, which have no spin, by under 0.01 eV (5%). In r²SCAN+rVV10 it lowered that of Mo in Cu, whose moment differs between methods, by 0.03 eV (19%). Randomly moved starts found no lower site in four cases.", "binding_to_the_step_eV": {"r²SCAN+rVV10": 0.49, "PBEsol": 0.51, "RPBE": 0.42}, "agreement": "The methods agree on its sign, and their range is 18% of their mean.", "energies_relative_to_that_in_the_terrace_eV": {"in the edge": {"r²SCAN+rVV10": -0.49, "PBEsol": -0.51, "RPBE": -0.42}, "in the foot": {"r²SCAN+rVV10": 0.42, "PBEsol": 0.47, "RPBE": 0.42}, "added against the step": {"r²SCAN+rVV10": -0.32, "PBEsol": -0.37, "RPBE": -0.31}, "added on the terrace": {"r²SCAN+rVV10": 0.33, "PBEsol": 0.3, "RPBE": 0.16}}, "lowest_at_the_step": {"r²SCAN+rVV10": "in the edge", "PBEsol": "in the edge", "RPBE": "in the edge"}, "check_of_the_k_mesh": "On the relaxations' mesh, which is about 1.5 times as coarse each way, PBEsol's binding changes by +23 meV (5%), and its energies relative to the terrace by up to 31 meV. The values' own mesh usually errs by much less.", "log10_of_the_ratio_of_the_best_step_site's_occupancy_to_the_best_terrace_site's": {"25 °C": {"r²SCAN+rVV10": 8.3, "PBEsol": 8.6, "RPBE": 7.1}, "200 °C": {"r²SCAN+rVV10": 5.2, "PBEsol": 5.4, "RPBE": 4.5}, "400 °C": {"r²SCAN+rVV10": 3.7, "PBEsol": 3.8, "RPBE": 3.2}}, "change_in_the_step's_energy_at_this_coverage_meV_per_ang": {"r²SCAN+rVV10": -60, "PBEsol": -62, "RPBE": -51}, "clean_step_energy_from_thicker_slabs_meV_per_ang": {"r²SCAN+rVV10": 237, "PBEsol": 239, "RPBE": 188}, "sites": [{"site": 1, "place": "in the terrace", "nearest_atoms": "6 Ir of the terrace at 2.69 to 2.74 Å and 3 Ir beneath the surface at 2.72 to 2.73 Å", "above_the_terrace's_plane_ang": 0.01, "energy_relative_to_that_in_the_terrace_eV": {"r²SCAN+rVV10": 0.0, "PBEsol": 0.0, "RPBE": 0.0}, "neighbours_from_the_guest_ang": ["Ir 1.36 -2.32 -0.08", "Ir -1.36 -2.32 -0.08", "Ir 1.36 2.35 -0.09", "Ir -1.36 2.35 -0.09", "Ir 1.34 0.78 -2.24", "Ir -1.34 0.78 -2.24", "Ir 0.00 -1.56 -2.25", "Ir 2.74 0.00 -0.09", "Ir -2.74 0.00 -0.09"]}, {"site": 2, "place": "in the edge", "nearest_atoms": "1 Ir beneath the surface at 2.58 Å, 2 Ir of the terrace at 2.64 Å, 2 Ir of the foot at 2.65 Å and 2 Ir of the edge at 2.75 Å", "beyond_the_edge_ang": -0.14, "above_the_edge_ang": -0.1, "energy_relative_to_that_in_the_terrace_eV": {"r²SCAN+rVV10": -0.49, "PBEsol": -0.51, "RPBE": -0.42}, "neighbours_from_the_guest_ang": ["Ir 0.00 -1.44 -2.14", "Ir -1.36 -2.26 0.02", "Ir 1.36 -2.26 0.02", "Ir -1.35 0.96 -2.07", "Ir 1.35 0.96 -2.07", "Ir 2.75 -0.03 -0.02", "Ir -2.75 -0.03 -0.02"]}, {"site": 3, "place": "in the foot", "nearest_atoms": "2 Ir of the edge at 2.63 Å, 2 Ir of the terrace at 2.66 Å, 5 Ir beneath the surface at 2.71 to 2.83 Å and 2 Ir of the foot at 2.73 Å", "beyond_the_edge_ang": 0.89, "above_the_edge_ang": -2.16, "energy_relative_to_that_in_the_terrace_eV": {"r²SCAN+rVV10": 0.42, "PBEsol": 0.47, "RPBE": 0.42}, "neighbours_from_the_guest_ang": ["Ir 1.33 -1.04 2.02", "Ir -1.33 -1.04 2.02", "Ir 1.36 2.28 -0.12", "Ir -1.36 2.28 -0.12", "Ir 1.36 0.64 -2.26", "Ir -1.36 0.64 -2.26", "Ir 2.73 -0.04 0.02", "Ir -2.73 -0.04 0.02", "Ir 0.00 -1.68 -2.25", "Ir 1.35 -2.48 -0.10", "Ir -1.35 -2.48 -0.10"]}, {"site": 4, "place": "added against the step", "nearest_atoms": "1 Ir of the foot at 2.46 Å, 2 Ir of the edge at 2.64 Å and 2 Ir of the terrace at 2.64 Å", "beyond_the_edge_ang": 2.15, "above_the_edge_ang": -0.21, "energy_relative_to_that_in_the_terrace_eV": {"r²SCAN+rVV10": -0.32, "PBEsol": -0.37, "RPBE": -0.31}, "neighbours_from_the_guest_ang": ["Ir 0.00 -1.38 -2.04", "Ir -1.36 1.00 -2.03", "Ir 1.36 1.00 -2.03", "Ir -1.35 -2.27 0.11", "Ir 1.35 -2.27 0.11"]}, {"site": 5, "place": "added on the terrace, in an fcc hollow", "nearest_atoms": "3 Ir of the terrace at 2.49 Å", "above_the_terrace's_plane_ang": 1.85, "energy_relative_to_that_in_the_terrace_eV": {"r²SCAN+rVV10": 0.33, "PBEsol": 0.3, "RPBE": 0.16}, "neighbours_from_the_guest_ang": ["Ir 1.40 0.79 -1.90", "Ir -1.40 0.79 -1.90", "Ir 0.00 -1.62 -1.90"]}, {"site": 6, "place": "added on the terrace, in an hcp hollow", "nearest_atoms": "3 Ir of the terrace at 2.49 Å", "above_the_terrace's_plane_ang": 1.84, "energy_above_this_place's_lowest_in_the_relaxations_eV": {"PBEsol": 0.03}}], "clean_slab_in_PBEsol": {"work_function_eV": 5.41, "atom_of_the_terrace": {"neighbours_within_3.3_ang": 9, "filled_d_states'_centre_relative_to_the_Fermi_level_eV": -3.15}, "atom_of_the_foot": {"neighbours_within_3.3_ang": 11, "filled_d_states'_centre_relative_to_the_Fermi_level_eV": -3.54}, "atom_of_the_edge": {"neighbours_within_3.3_ang": 7, "filled_d_states'_centre_relative_to_the_Fermi_level_eV": -2.91}}, "bulk_lattices_ang": {"r²SCAN+rVV10": {"a": 3.848}, "PBEsol": {"a": 3.835}, "RPBE": {"a": 3.888}}, "run_times": ["r²SCAN+rVV10 fit of a bulk lattice, in VASP (1 atoms): 113 s on 16 vCPUs (AMD EPYC).", "PBEsol fit of a bulk lattice, in VASP (1 atoms): 34 s on 16 vCPUs (AMD EPYC).", "RPBE fit of a bulk lattice, in VASP (1 atoms): 33 s on 16 vCPUs (AMD EPYC).", "PBEsol relaxation of a slab, in VASP (27 atoms): 611 s on 16 vCPUs (AMD EPYC).", "PBEsol relaxation of a slab, in VASP, 6 runs (81 to 82 atoms): 751 to 1,198 s each on 32 vCPUs (AMD EPYC, Intel Xeon).", "PBEsol single point of a slab, in VASP, 7 runs (81 to 82 atoms): 715 to 1,291 s each on 32 vCPUs (AMD EPYC).", "r²SCAN+rVV10 single point of a slab, in VASP, 5 runs (81 to 82 atoms): 1,228 to 1,771 s each on 32 vCPUs (AMD EPYC, Intel Xeon).", "RPBE single point of a slab, in VASP, 5 runs (81 to 82 atoms): 1,016 to 1,732 s each on 32 vCPUs (AMD EPYC, Intel Xeon)."]}